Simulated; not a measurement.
{"subject": "Diffusion of Ag along the Σ11 (113)[1-10] symmetric tilt boundary of Cu (fcc)", "series": ["Solutes and the host's own atoms diffusing along the Σ11 (113)[1-10] symmetric tilt boundary of Cu (fcc), in which the moving element changes", "Diffusion of Ag along grain boundaries of Cu (fcc), in which the boundary changes", "Diffusion of Ag along the Σ11 (113)[1-10] symmetric tilt boundary of metals, in which the host changes"], "method": "Plane-wave PAW r²SCAN, at a cutoff of 450 eV, with no spin–orbit coupling, zero-point energy, tunnelling or entropy. The periodic cell has 176 sites and one defect, 9.8 Å from its images. Its size is fixed, as are the atoms at its second boundary, 12.0 Å away. The perfect crystal's cell has 108 sites, and meshes that are about as dense. A learned potential proposed the defect's forms and the hops between them, some of several atoms at once, within about 4.5 Å of the boundary. An optimiser of ours then relaxed on r²SCAN's forces the forms that might be lowest, and the forms and saddles of the lowest routes, aiming at 0.03 eV/Å, on 4 k-points and with a Gaussian smearing of 0.25 eV. Those runs had no spin. It passed by those of the host's hops that the potential, corrected by the case's DFT results, put about 0.3 eV or more under their route's top. Hops in which atoms pass from site to site in a ring round the cell were left out. Each relaxed hop was traced from end to end, in steps that move no atom by more than about 1 Å, so a short one may have no points but its ends and its top. No frequencies were calculated. Each energy is a single point on 30 k-points, with a search for lower electronic states, extrapolated from a smearing of 0.15 eV. There the program solves a few k-points and interpolates to the rest, and the search's trials take a coarser mesh. The other methods are such single points on r²SCAN's deciding structures, on 30 k-points, scaled to their own volume of Cu: PBEsol (360 eV, lengths × 0.9964) and RPBE (360 eV, lengths × 1.0269). Lengths, charges and moments are r²SCAN's. A route is a chain of hops that carries Ag on without end, at least partly along the named direction, and its migration barrier is its highest point over that defect's lowest form. A guest and its vacancy or extra atom travel together, within about half the cell's width, so routes on which they part are left out. Each activation energy counts from the lowest state in its own cell, so where the boundary binds the mover it can have a higher one than the crystal and still carry more. An activation energy adds the cost of forming that defect from the lowest state of Ag in the same cell, with the host's atoms taken from or given to the perfect crystal.", "known_errors": "In random cases without a gap, a second search, twice as hard and on another potential, changed the easiest direction's value by 0.03 eV on average (2% of the mean value), and by over 0.1 eV in 4 of 32, and the other direction's by 0.02 eV on average (1% of the mean value), and by over 0.1 eV in 3 of 32. In tests, mostly of metals' grain boundaries, a new search in a cell of about twice the area changed the easiest direction's value by 0.15 eV on average (8% of the mean value), and by over 0.1 eV in 7 of 12, and the other direction's by 0.13 eV on average (6% of the mean value), and by over 0.1 eV in 3 of 11. One ordered boundary or interface at 0 K isn't a real one, which is more disordered and has many routes.", "lab_check": "This sort missed its lab check, of activation energies in metals. Differences between guests in one metal were off by 0.41 eV, or 148% of their measured size. Differences between metals' self-diffusion were off by 0.50 eV, or 54% of their measured size. Most guests' measurements are of the triple product, which includes segregation, and were compared with the route's top over the guest in the perfect crystal. The median of three of our higher-energy boundaries stood for a polycrystal. Each was taken in its easiest direction, though a real polycrystal needs the harder ones too.", "clean_boundary": {"method": "r²SCAN", "crystal": "fcc", "sigma": 11, "disorientation_deg": 50.48, "energy_J_m2": 0.348, "excess_volume_A": 0.14, "work_of_separation_J_m2": 3.36, "roomiest_hole_radius_A": 1.92, "roomiest_hole_radius_in_the_bulk_A": 1.79, "repeat_in_coincidence_cells": 1, "found_by": "A search of 2,376 trials on interatomic potentials, ranked by the learned PET-MAD, varied the grains' slide, the boundary's number of atoms and its repeat, at the crystal's composition. r²SCAN relaxed the lowest candidates, and this is the lowest of those that ended soundly, or the simplest that ties with it."}, "in_the_perfect_crystal": [{"defect": "Ag on a site", "searched": {"PET-MAD": {"starts": 5, "forms": 1}, "r²SCAN": {"forms": 1}}, "forms": [{"form": "A", "Ag": {"neighbours_A": {"Cu": [2.59, 2.59, 2.59, 2.59, 2.59, 2.59, 2.59, 2.59, 2.59, 2.59, 2.59, 2.59]}, "next_atom_beyond_those_A": 3.57, "Voronoi_volume_A3": 12.3, "from_the_nearest_Cu_site_A": 0.0, "Bader_charge_e": -0.17}, "over_the_lowest_form_eV": {"r²SCAN": 0.0}}], "lowest_form_over_the_lowest_state_of_Ag_here_eV": {"r²SCAN": 0.0, "PBEsol": 0.0, "RPBE": 0.0}}, {"defect": "Ag in place of Cu, with one Cu vacancy", "searched": {"PET-MAD": {"starts": 20, "forms": 6, "paths": 13}, "r²SCAN": {"forms": 2, "paths": 2, "further_tops_looked_at": 1}}, "forms": [{"form": "A", "Ag": {"neighbours_A": {"Cu": [2.55, 2.55, 2.55, 2.55, 2.59, 2.59, 2.63, 2.64, 2.64, 2.64, 2.69]}, "next_atom_beyond_those_A": 3.43, "Voronoi_volume_A3": 13.5, "from_the_nearest_Cu_site_A": 0.14, "Bader_charge_e": -0.15}, "emptiest_Cu_site_before_it_was_emptied": {"neighbours_A": {"Cu": [2.53, 2.53, 2.53, 2.53, 2.53, 2.53, 2.53, 2.53, 2.53, 2.53, 2.53, 2.53]}, "next_atom_beyond_those_A": 3.58, "Voronoi_volume_A3": 11.4}, "nearest_atom_to_that_site_now_A": 2.38, "Ag_to_that_A": 2.38, "over_the_lowest_form_eV": {"r²SCAN": 0.0}}, {"form": "B", "Ag": {"neighbours_A": {"Cu": [2.58, 2.59, 2.59, 2.59, 2.59, 2.59, 2.6, 2.6, 2.6, 2.6, 2.6, 2.6]}, "next_atom_beyond_those_A": 3.56, "Voronoi_volume_A3": 12.3, "from_the_nearest_Cu_site_A": 0.02, "Bader_charge_e": -0.17}, "emptiest_Cu_site_before_it_was_emptied": {"neighbours_A": {"Cu": [2.53, 2.53, 2.53, 2.53, 2.53, 2.53, 2.53, 2.53, 2.53, 2.53, 2.53, 2.53]}, "next_atom_beyond_those_A": 3.58, "Voronoi_volume_A3": 11.4}, "nearest_atom_to_that_site_now_A": 2.45, "Ag_to_that_A": 4.36, "over_the_lowest_form_eV": {"r²SCAN": 0.15}}], "lowest_form_over_the_lowest_state_of_Ag_here_eV": {"r²SCAN": 1.0, "PBEsol": 1.11, "RPBE": 0.87}, "main_hops": [{"hop": 1, "between_forms": ["A", "A"], "atoms_that_move_A": [["Ag", 2.24]], "Ag_at_the_top": {"neighbours_A": {"Cu": [2.44, 2.44, 2.44, 2.44, 2.77, 2.77, 2.77, 2.77]}, "next_atom_beyond_those_A": 3.3, "Voronoi_volume_A3": 15.3, "Bader_charge_e": -0.05}, "top_over_its_two_ends_eV": {"r²SCAN": [0.63, 0.63]}, "top_over_the_lowest_form_eV": {"r²SCAN": 0.63}}, {"hop": 2, "between_forms": ["A", "B"], "atoms_that_move_A": [["Cu", 2.43]], "Cu_at_the_top": {"neighbours_A": {"Cu": [2.34, 2.34, 2.34, 2.34]}, "next_atom_beyond_those_A": 2.72, "Voronoi_volume_A3": 14.4, "Bader_charge_e": 0.08}, "top_over_its_two_ends_eV": {"r²SCAN": [0.8, 0.65]}, "top_over_the_lowest_form_eV": {"r²SCAN": 0.8}}], "lowest_route_in_any_direction": {"hops_in_a_repeat": 7, "repeat_A": 2.53, "highest_hop": 2, "migration_barrier_eV": {"r²SCAN": 0.8, "PBEsol": 0.81, "RPBE": 0.69}}}, {"defect": "Ag as an interstitial, or on a site beside an interstitial Cu atom", "not_calculated": "The learned potential put this defect's forms, and any routes that it found, over 1 eV above another's."}], "at_the_boundary": [{"defect": "Ag on a site", "searched": {"PET-MAD": {"starts": 21, "forms": 5}, "r²SCAN": {"forms": 2}}, "forms": [{"form": "A", "Ag": {"height_A": 0.0, "neighbours_A": {"Cu": [2.6, 2.6, 2.61, 2.61, 2.62, 2.62, 2.63, 2.63, 2.66, 2.66, 2.67, 2.67]}, "next_atom_beyond_those_A": 3.57, "Voronoi_volume_A3": 13.1, "from_the_nearest_Cu_site_A": 0.05, "Bader_charge_e": -0.15}, "over_the_lowest_form_eV": {"r²SCAN": 0.0}}], "lowest_form_over_the_lowest_state_of_Ag_here_eV": {"r²SCAN": 0.0, "PBEsol": 0.0, "RPBE": 0.0}}, {"defect": "Ag in place of Cu, with one Cu vacancy", "searched": {"PET-MAD": {"starts": 142, "forms": 113, "paths": 264}, "r²SCAN": {"forms": 13, "paths": 12, "further_tops_looked_at": 2}}, "forms": [{"form": "A", "Ag": {"height_A": 0.65, "neighbours_A": {"Cu": [2.52, 2.59, 2.6, 2.64, 2.64, 2.71, 2.72, 2.77, 2.93, 2.94, 3.07, 3.08]}, "next_atom_beyond_those_A": 3.39, "Voronoi_volume_A3": 15.5, "from_the_nearest_Cu_site_A": 0.55, "Bader_charge_e": -0.04}, "emptiest_Cu_site_before_it_was_emptied": {"height_A": 1.19, "neighbours_A": {"Cu": [2.39, 2.49, 2.51, 2.51, 2.51, 2.51, 2.53, 2.53, 2.57, 2.59, 2.59]}, "next_atom_beyond_those_A": 3.48, "Voronoi_volume_A3": 11.8}, "nearest_atom_to_that_site_now_A": 1.84, "Ag_to_that_A": 1.84, "over_the_lowest_form_eV": {"r²SCAN": 0.0}}, {"form": "B", "Ag": {"height_A": 0.05, "neighbours_A": {"Cu": [2.57, 2.59, 2.61, 2.61, 2.61, 2.63, 2.63, 2.64, 2.64, 2.65, 2.66]}, "next_atom_beyond_those_A": 3.56, "Voronoi_volume_A3": 13.8, "from_the_nearest_Cu_site_A": 0.08, "Bader_charge_e": -0.15}, "emptiest_Cu_site_before_it_was_emptied": {"height_A": 1.19, "neighbours_A": {"Cu": [2.39, 2.49, 2.51, 2.51, 2.51, 2.51, 2.53, 2.53, 2.57, 2.59, 2.59]}, "next_atom_beyond_those_A": 3.48, "Voronoi_volume_A3": 11.8}, "nearest_atom_to_that_site_now_A": 2.28, "Ag_to_that_A": 2.53, "over_the_lowest_form_eV": {"r²SCAN": 0.25}}, {"form": "C", "Ag": {"height_A": 1.13, "neighbours_A": {"Cu": [2.46, 2.52, 2.53, 2.59, 2.6, 2.62, 2.68, 2.69, 2.74, 2.78]}, "next_atom_beyond_those_A": 3.09, "Voronoi_volume_A3": 14.3, "from_the_nearest_Cu_site_A": 0.3, "Bader_charge_e": -0.13}, "emptiest_Cu_site_before_it_was_emptied": {"height_A": 1.19, "neighbours_A": {"Cu": [2.39, 2.49, 2.51, 2.51, 2.51, 2.51, 2.53, 2.53, 2.57, 2.59, 2.59]}, "next_atom_beyond_those_A": 3.48, "Voronoi_volume_A3": 11.8}, "nearest_atom_to_that_site_now_A": 2.21, "Ag_to_that_A": 2.24, "over_the_lowest_form_eV": {"r²SCAN": 0.29}}, {"form": "D", "Ag": {"height_A": 1.14, "neighbours_A": {"Cu": [2.46, 2.58, 2.59, 2.59, 2.59, 2.6, 2.6, 2.61, 2.61, 2.65, 2.67]}, "next_atom_beyond_those_A": 3.41, "Voronoi_volume_A3": 12.9, "from_the_nearest_Cu_site_A": 0.06, "Bader_charge_e": -0.15}, "emptiest_Cu_site_before_it_was_emptied": {"height_A": 1.19, "neighbours_A": {"Cu": [2.39, 2.49, 2.51, 2.51, 2.51, 2.51, 2.53, 2.53, 2.57, 2.59, 2.59]}, "next_atom_beyond_those_A": 3.48, "Voronoi_volume_A3": 11.8}, "nearest_atom_to_that_site_now_A": 2.22, "Ag_to_that_A": 4.36, "over_the_lowest_form_eV": {"r²SCAN": 0.45}}, {"form": "E", "Ag": {"height_A": 1.13, "neighbours_A": {"Cu": [2.45, 2.58, 2.58, 2.59, 2.59, 2.6, 2.61, 2.61, 2.62, 2.64, 2.66]}, "next_atom_beyond_those_A": 3.41, "Voronoi_volume_A3": 12.9, "from_the_nearest_Cu_site_A": 0.07, "Bader_charge_e": -0.18}, "emptiest_Cu_site_before_it_was_emptied": {"height_A": 1.19, "neighbours_A": {"Cu": [2.39, 2.49, 2.51, 2.51, 2.51, 2.51, 2.53, 2.53, 2.57, 2.59, 2.59]}, "next_atom_beyond_those_A": 3.48, "Voronoi_volume_A3": 11.8}, "nearest_atom_to_that_site_now_A": 2.21, "Ag_to_that_A": 3.43, "over_the_lowest_form_eV": {"r²SCAN": 0.47}}, {"form": "F", "Ag": {"height_A": 1.05, "neighbours_A": {"Cu": [2.44, 2.55, 2.55, 2.6, 2.61, 2.67, 2.67, 2.69, 2.7, 2.71]}, "next_atom_beyond_those_A": 3.34, "Voronoi_volume_A3": 14.7, "from_the_nearest_Cu_site_A": 0.22, "Bader_charge_e": -0.1}, "emptiest_Cu_site_before_it_was_emptied": {"height_A": 0.0, "neighbours_A": {"Cu": [2.53, 2.53, 2.57, 2.57, 2.57, 2.57, 2.57, 2.57, 2.59, 2.59, 2.59, 2.59]}, "next_atom_beyond_those_A": 3.6, "Voronoi_volume_A3": 12.1}, "nearest_atom_to_that_site_now_A": 2.35, "Ag_to_that_A": 2.35, "over_the_lowest_form_eV": {"r²SCAN": 0.55}}, {"form": "G", "Ag": {"height_A": 1.06, "neighbours_A": {"Cu": [2.44, 2.55, 2.56, 2.58, 2.61, 2.65, 2.66, 2.67, 2.69, 2.72]}, "next_atom_beyond_those_A": 3.09, "Voronoi_volume_A3": 14.3, "from_the_nearest_Cu_site_A": 0.26, "Bader_charge_e": -0.13}, "emptiest_Cu_site_before_it_was_emptied": {"height_A": 0.0, "neighbours_A": {"Cu": [2.53, 2.53, 2.57, 2.57, 2.57, 2.57, 2.57, 2.57, 2.59, 2.59, 2.59, 2.59]}, "next_atom_beyond_those_A": 3.6, "Voronoi_volume_A3": 12.1}, "nearest_atom_to_that_site_now_A": 2.36, "Ag_to_that_A": 2.36, "over_the_lowest_form_eV": {"r²SCAN": 0.57}}], "lowest_form_over_the_lowest_state_of_Ag_here_eV": {"r²SCAN": 0.68, "PBEsol": 0.78, "RPBE": 0.58}, "main_hops": [{"hop": 1, "between_forms": ["C", "C"], "atoms_that_move_A": [["Ag", 1.95]], "Ag_at_the_top": {"height_A": 1.02, "neighbours_A": {"Cu": [2.45, 2.48, 2.49, 2.55, 2.55, 2.76, 2.76, 2.81, 2.81]}, "next_atom_beyond_those_A": 3.35, "Voronoi_volume_A3": 15.2, "Bader_charge_e": -0.09}, "top_over_its_two_ends_eV": {"r²SCAN": [0.15, 0.15]}, "top_over_the_lowest_form_eV": {"r²SCAN": 0.43}}, {"hop": 2, "between_forms": ["A", "E"], "atoms_that_move_A": [["Cu", 2.41]], "Cu_at_the_top": {"height_A": 1.17, "neighbours_A": {"Cu": [2.33, 2.35, 2.43, 2.57, 2.69, 2.75, 2.88], "Ag": [2.46]}, "next_atom_beyond_those_A": 2.98, "Voronoi_volume_A3": 14.1, "Bader_charge_e": 0.07}, "top_over_its_two_ends_eV": {"r²SCAN": [0.65, 0.18]}, "top_over_the_lowest_form_eV": {"r²SCAN": 0.65}}, {"hop": 3, "between_forms": ["E", "C"], "atoms_that_move_A": [["Cu", 2.03]], "Cu_at_the_top": {"height_A": 0.11, "neighbours_A": {"Cu": [2.37, 2.43, 2.55, 2.57, 2.67, 2.91, 2.97], "Ag": [2.75]}, "next_atom_beyond_those_A": 3.05, "Voronoi_volume_A3": 15.3, "Bader_charge_e": 0.13}, "top_over_its_two_ends_eV": {"r²SCAN": [0.2, 0.38]}, "top_over_the_lowest_form_eV": {"r²SCAN": 0.67}}, {"hop": 4, "between_forms": ["B", "G"], "atoms_that_move_A": [["Ag", 2.3]], "Ag_at_the_top": {"height_A": 0.65, "neighbours_A": {"Cu": [2.44, 2.45, 2.48, 2.59, 2.6, 2.69, 2.71]}, "next_atom_beyond_those_A": 3.1, "Voronoi_volume_A3": 15.7, "Bader_charge_e": -0.07}, "top_over_its_two_ends_eV": {"r²SCAN": [0.72, 0.41]}, "top_over_the_lowest_form_eV": {"r²SCAN": 0.97}}, {"hop": 5, "between_forms": ["C", "one that isn't listed"], "atoms_that_move_A": [["Cu", 2.37]], "Cu_at_the_top": {"height_A": 1.63, "neighbours_A": {"Cu": [2.35, 2.36, 2.37, 2.37]}, "next_atom_beyond_those_A": 2.64, "Voronoi_volume_A3": 14.5, "Bader_charge_e": 0.07}, "top_over_the_lowest_form_eV": {"r²SCAN": 1.0}}, {"hop": 6, "between_forms": ["C", "one that isn't listed"], "atoms_that_move_A": [["Cu", 2.54]], "Cu_at_the_top": {"height_A": 0.68, "neighbours_A": {"Cu": [2.34, 2.35, 2.36, 2.5, 2.52, 2.59, 2.63]}, "next_atom_beyond_those_A": 3.01, "Voronoi_volume_A3": 14.4, "Bader_charge_e": 0.06}, "top_over_the_lowest_form_eV": {"r²SCAN": 1.05}}, {"hop": 7, "between_forms": ["B", "one that isn't listed"], "atoms_that_move_A": [["Cu", 2.53]], "Cu_at_the_top": {"height_A": 1.7, "neighbours_A": {"Cu": [2.31, 2.37, 2.39, 2.59, 2.62, 2.86, 2.9, 2.92], "Ag": [2.45]}, "next_atom_beyond_those_A": 3.23, "Voronoi_volume_A3": 14.5, "Bader_charge_e": 0.08}, "top_over_the_lowest_form_eV": {"r²SCAN": 1.05}}, {"hop": 8, "between_forms": ["D", "F"], "atoms_that_move_A": [["Cu", 2.57]], "Cu_at_the_top": {"height_A": 0.71, "neighbours_A": {"Cu": [2.34, 2.36, 2.36, 2.5, 2.53, 2.61, 2.61]}, "next_atom_beyond_those_A": 3.1, "Voronoi_volume_A3": 14.5, "Bader_charge_e": 0.06}, "top_over_its_two_ends_eV": {"r²SCAN": [0.6, 0.51]}, "top_over_the_lowest_form_eV": {"r²SCAN": 1.05}}], "lowest_route_along_[1-10]": {"hops_in_a_repeat": 5, "repeat_A": {"[1-10]": 2.53, "[33-2]": 0.0}, "highest_hop": 3, "migration_barrier_eV": {"r²SCAN": 0.67, "PBEsol": 0.65, "RPBE": 0.56}}, "lowest_route_along_[33-2]": {"hops_in_a_repeat": 11, "repeat_A": {"[1-10]": 1.26, "[33-2]": 4.19}, "highest_hop": 8, "migration_barrier_eV": {"r²SCAN": 1.05, "PBEsol": 1.08, "RPBE": 0.91}}}, {"defect": "Ag as an interstitial, or on a site beside an interstitial Cu atom", "not_calculated": "The learned potential put this defect's forms, and any routes that it found, over 1 eV above another's."}], "result": {"in the perfect crystal": {"carried_in_r²SCAN_by": "Ag in place of Cu, with one Cu vacancy", "activation_energy_eV": {"r²SCAN": 1.8, "PBEsol": 1.92, "RPBE": 1.56}}, "along [1-10]": {"carried_in_r²SCAN_by": "Ag in place of Cu, with one Cu vacancy", "activation_energy_eV": {"r²SCAN": 1.35, "PBEsol": 1.43, "RPBE": 1.14}}, "along [33-2]": {"carried_in_r²SCAN_by": "Ag in place of Cu, with one Cu vacancy", "activation_energy_eV": {"r²SCAN": 1.73, "PBEsol": 1.86, "RPBE": 1.49}}, "segregation_energy_eV_negative_if_bound": {"r²SCAN": -0.25, "PBEsol": -0.24, "RPBE": -0.21}, "easiest_top_over_the_lowest_state_in_the_perfect_crystal_eV": {"r²SCAN": 1.1, "PBEsol": 1.19, "RPBE": 0.94}, "easiest_direction_less_the_perfect_crystal_eV": {"r²SCAN": -0.45, "PBEsol": -0.48, "RPBE": -0.42}, "agreement": "The methods agree on the sign. In r²SCAN, PBEsol and RPBE the activation energy is lower along the boundary. They span 0.06 eV, or 12% of the largest.", "with_the_segregation_energy_counted": {"about": "That difference plus the segregation energy is the change in the activation energy of the flux of Ag, while it's dilute and in equilibrium with the perfect crystal. A strongly bound one soon fills its sites, and then gains less.", "easiest_direction_less_the_perfect_crystal_eV": {"r²SCAN": -0.7, "PBEsol": -0.73, "RPBE": -0.62}, "agreement": "The methods agree on the sign. In r²SCAN, PBEsol and RPBE that flux has a lower activation energy along the boundary. They span 0.11 eV, or 15% of the largest."}, "log10_rates": {"about": "The common logarithm of (kT/h) exp(−E/kT), per second, with that activation energy as E. The prefactor is assumed, and entropies and correlation are left out, so it may be off by a few powers of ten.", "at_100_C": {"easiest direction": {"r²SCAN": -5.3, "PBEsol": -6.4, "RPBE": -2.5, "spread": 3.9}, "perfect crystal": {"r²SCAN": -11.4, "PBEsol": -13.0, "RPBE": -8.2, "spread": 4.8}}, "at_400_C": {"easiest direction": {"r²SCAN": 3.0, "PBEsol": 2.4, "RPBE": 4.6, "spread": 2.2}, "perfect crystal": {"r²SCAN": -0.3, "PBEsol": -1.2, "RPBE": 1.5, "spread": 2.7}}}}, "structures": {"of": "Ag in place of Cu, with one Cu vacancy, at the boundary, relaxed in r²SCAN", "cell_A": [[5.0567, -8.3857, 0.0], [5.0567, 8.3857, 0.0], [0.0, 0.0, 24.0057]], "boundary_at_z_A": 12.0, "symbols": "Cu Cu Cu Cu Cu Cu Cu Cu Cu Cu Cu Cu Cu Cu Cu Cu Cu Cu Cu Cu Cu Cu Cu Cu Cu Cu Cu Cu Cu Cu Cu Cu Cu Cu Cu Cu Cu Cu Cu Cu Cu Cu Cu Cu Cu Cu Cu Cu Cu Cu Cu Cu Cu Cu Cu Cu Cu Cu Cu Cu Cu Cu Cu Cu Cu Cu Cu Cu Cu Cu Cu Cu Cu Cu Cu Cu Cu Cu Cu Cu Cu Cu Cu Cu Cu Cu Cu Cu Cu Cu Cu Cu Cu Cu Cu Cu Cu Cu Cu Cu Cu Cu Cu Cu Cu Cu Cu Cu Cu Cu Cu Cu Cu Cu Cu Cu Cu Cu Cu Cu Cu Cu Cu Cu Cu Cu Cu Cu Cu Cu Cu Cu Cu Cu Cu Cu Cu Cu Cu Cu Cu Cu Cu Cu Cu Cu Cu Cu Cu Cu Cu Cu Cu Cu Cu Cu Cu Cu Cu Cu Cu Cu Cu Cu Cu Cu Cu Cu Cu Cu Cu Cu Cu Cu Ag", "lowest_form_A": [[3.16, 2.12, 0.0], [1.9, 0.2, 1.2], [1.9, 0.2, 22.81], [5.69, 2.12, 0.0], [4.42, 0.2, 1.2], [4.42, 0.2, 22.81], [6.95, 6.31, 0.0], [5.69, 4.39, 1.2], [5.69, 4.39, 22.81], [6.95, -2.08, 0.0], [5.69, -4.0, 1.2], [5.69, -4.0, 22.81], [8.22, 2.12, 0.0], [6.95, 0.2, 1.2], [6.95, 0.2, 22.81], [9.48, 6.31, 0.0], [8.22, 4.39, 1.2], [8.22, 4.39, 22.81], [9.48, -2.08, 0.0], [8.22, -4.0, 1.2], [8.22, -4.0, 22.81], [10.75, 2.12, 0.0], [9.48, 0.2, 1.2], [9.48, 0.2, 22.81], [1.9, 2.47, 2.21], [0.64, 0.57, 3.33], [3.16, 2.85, 4.38], [1.9, 0.96, 5.48], [1.91, 3.25, 6.56], [0.65, 1.34, 7.65], [3.16, 3.63, 8.73], [1.92, 1.73, 9.85], [0.59, 1.93, 12.02], [1.92, 1.75, 14.16], [3.16, 3.62, 15.3], [0.65, 1.33, 16.36], [1.91, 3.23, 17.46], [1.9, 0.94, 18.52], [3.16, 2.85, 19.62], [0.64, 0.57, 20.68], [1.9, 2.47, 21.8], [4.42, 2.47, 2.21], [3.16, 0.57, 3.33], [5.69, 2.85, 4.38], [4.43, 0.95, 5.48], [4.43, 3.24, 6.54], [3.17, 1.35, 7.65], [5.71, 3.61, 8.66], [4.44, 1.71, 9.79], [4.5, 3.97, 10.8], [3.25, 1.93, 12.02], [4.38, 3.96, 13.18], [4.43, 1.71, 14.22], [5.7, 3.6, 15.32], [3.17, 1.33, 16.36], [4.43, 3.22, 17.46], [4.43, 0.94, 18.53], [5.69, 2.85, 19.62], [3.16, 0.57, 20.68], [4.43, 2.47, 21.8], [5.69, 6.66, 2.21], [4.43, 4.76, 3.33], [6.96, 7.04, 4.38], [5.69, 5.14, 5.48], [5.7, 7.43, 6.54], [4.43, 5.52, 7.64], [6.97, 7.81, 8.67], [5.71, 5.9, 9.79], [5.72, 8.15, 10.8], [4.44, 6.24, 12.01], [5.72, 8.14, 13.21], [5.7, 5.88, 14.2], [6.97, 7.79, 15.33], [4.43, 5.51, 16.36], [5.7, 7.42, 17.47], [5.7, 5.14, 18.52], [6.96, 7.04, 19.63], [4.43, 4.76, 20.68], [5.69, 6.66, 21.8], [5.69, -1.72, 2.2], [4.43, -3.62, 3.33], [6.96, -1.34, 4.37], [5.7, -3.24, 5.48], [5.7, -0.96, 6.53], [4.45, -2.86, 7.64], [6.97, -0.58, 8.69], [5.71, -2.47, 9.83], [5.69, -0.17, 10.81], [4.46, -2.14, 12.0], [5.68, -0.18, 13.22], [5.73, -2.5, 14.18], [6.97, -0.6, 15.32], [4.45, -2.88, 16.36], [5.7, -0.97, 17.48], [5.7, -3.25, 18.53], [6.96, -1.35, 19.63], [4.43, -3.63, 20.68], [5.69, -1.72, 21.8], [6.95, 2.47, 2.21], [5.69, 0.57, 3.33], [8.23, 2.85, 4.38], [6.96, 0.95, 5.47], [6.96, 3.23, 6.52], [5.7, 1.33, 7.63], [8.24, 3.61, 8.66], [6.97, 1.72, 9.8], [6.98, 3.99, 10.8], [5.73, 2.08, 12.01], [6.97, 3.98, 13.19], [6.97, 1.71, 14.22], [8.25, 3.6, 15.31], [5.7, 1.32, 16.38], [6.96, 3.23, 17.46], [6.96, 0.94, 18.53], [8.22, 2.85, 19.62], [5.69, 0.57, 20.68], [6.95, 2.47, 21.8], [8.22, 6.66, 2.21], [6.96, 4.76, 3.33], [9.49, 7.04, 4.38], [8.23, 5.14, 5.48], [8.23, 7.43, 6.54], [6.97, 5.53, 7.62], [9.5, 7.81, 8.67], [8.24, 5.9, 9.79], [8.23, 8.15, 10.8], [6.98, 6.24, 12.0], [8.23, 8.14, 13.21], [8.25, 5.88, 14.2], [9.5, 7.79, 15.34], [6.97, 5.51, 16.36], [8.23, 7.42, 17.47], [8.23, 5.14, 18.52], [9.49, 7.04, 19.63], [6.96, 4.76, 20.67], [8.22, 6.66, 21.8], [8.22, -1.72, 2.2], [6.96, -3.62, 3.33], [9.49, -1.34, 4.38], [8.22, -3.24, 5.48], [8.23, -0.96, 6.53], [6.97, -2.86, 7.65], [9.5, -0.58, 8.67], [8.24, -2.47, 9.83], [8.26, -0.17, 10.81], [6.98, -1.9, 12.04], [8.27, -0.18, 13.22], [8.22, -2.51, 14.18], [9.5, -0.6, 15.34], [6.97, -2.87, 16.36], [8.23, -0.97, 17.48], [8.22, -3.25, 18.53], [9.49, -1.35, 19.63], [6.96, -3.63, 20.68], [8.22, -1.72, 21.8], [9.48, 2.47, 2.21], [8.22, 0.57, 3.33], [10.76, 2.85, 4.38], [9.49, 0.95, 5.48], [9.5, 3.24, 6.54], [8.23, 1.33, 7.63], [10.78, 3.63, 8.73], [9.51, 1.71, 9.79], [9.45, 3.98, 10.8], [8.23, 2.08, 12.01], [9.57, 3.96, 13.18], [9.51, 1.71, 14.22], [10.78, 3.62, 15.3], [8.23, 1.32, 16.38], [9.49, 3.22, 17.46], [9.49, 0.94, 18.53], [10.75, 2.85, 19.62], [8.22, 0.57, 20.68], [9.48, 2.47, 21.8], [1.92, 4.06, 11.35]], "top_of_the_easiest_route_A": [[3.16, 2.12, 0.0], [1.9, 0.2, 1.2], [1.9, 0.2, 22.81], [5.69, 2.12, 0.0], [4.42, 0.2, 1.2], [4.42, 0.2, 22.81], [6.95, 6.31, 0.0], [5.69, 4.39, 1.2], [5.69, 4.39, 22.81], [6.95, -2.08, 0.0], [5.69, -4.0, 1.2], [5.69, -4.0, 22.81], [8.22, 2.12, 0.0], [6.95, 0.2, 1.2], [6.95, 0.2, 22.81], [9.48, 6.31, 0.0], [8.22, 4.39, 1.2], [8.22, 4.39, 22.81], [9.48, -2.08, 0.0], [8.22, -4.0, 1.2], [8.22, -4.0, 22.81], [10.75, 2.12, 0.0], [9.48, 0.2, 1.2], [9.48, 0.2, 22.81], [1.9, 2.47, 2.2], [0.64, 0.57, 3.32], [3.17, 2.86, 4.37], [1.91, 0.96, 5.47], [1.91, 3.24, 6.52], [0.65, 1.34, 7.62], [3.22, 3.63, 8.62], [1.93, 1.67, 9.77], [0.66, 2.04, 12.03], [1.99, 3.96, 13.3], [1.94, 1.69, 14.24], [3.22, 3.61, 15.34], [0.65, 1.31, 16.39], [1.92, 3.22, 17.48], [1.91, 0.94, 18.54], [3.17, 2.84, 19.63], [0.64, 0.56, 20.68], [1.9, 2.47, 21.8], [4.43, 2.47, 2.2], [3.17, 0.57, 3.33], [5.7, 2.86, 4.37], [4.43, 0.96, 5.48], [4.45, 3.25, 6.52], [3.18, 1.34, 7.63], [5.69, 3.64, 8.7], [4.44, 1.81, 9.87], [4.6, 4.09, 11.89], [3.21, 1.95, 12.05], [4.46, 1.76, 14.18], [5.7, 3.62, 15.31], [3.19, 1.32, 16.37], [4.45, 3.23, 17.48], [4.44, 0.94, 18.53], [5.7, 2.85, 19.63], [3.17, 0.56, 20.68], [4.43, 2.47, 21.8], [5.69, 6.67, 2.2], [4.43, 4.77, 3.32], [6.96, 7.05, 4.37], [5.7, 5.15, 5.46], [5.7, 7.44, 6.52], [4.45, 5.55, 7.63], [6.96, 7.79, 8.67], [5.68, 5.87, 9.85], [5.72, 8.19, 10.8], [4.42, 6.45, 12.01], [5.74, 8.18, 13.22], [5.68, 5.86, 14.16], [6.97, 7.78, 15.34], [4.45, 5.52, 16.37], [5.7, 7.42, 17.48], [5.7, 5.14, 18.53], [6.96, 7.04, 19.64], [4.43, 4.76, 20.68], [5.69, 6.66, 21.8], [5.69, -1.72, 2.2], [4.43, -3.62, 3.33], [6.96, -1.34, 4.38], [5.7, -3.23, 5.48], [5.7, -0.95, 6.54], [4.43, -2.85, 7.63], [6.97, -0.56, 8.67], [5.69, -2.45, 9.79], [5.69, -0.2, 10.8], [4.45, -2.13, 12.0], [5.7, -0.21, 13.22], [5.72, -2.5, 14.21], [6.98, -0.6, 15.33], [4.44, -2.87, 16.37], [5.71, -0.97, 17.47], [5.7, -3.25, 18.52], [6.96, -1.35, 19.63], [4.43, -3.63, 20.67], [5.69, -1.72, 21.8], [6.96, 2.47, 2.2], [5.69, 0.57, 3.33], [8.22, 2.86, 4.37], [6.96, 0.96, 5.48], [6.96, 3.24, 6.53], [5.69, 1.36, 7.65], [8.22, 3.62, 8.68], [6.97, 1.73, 9.79], [6.94, 3.96, 10.82], [5.78, 1.97, 12.02], [6.93, 3.96, 13.19], [6.98, 1.71, 14.23], [8.24, 3.6, 15.32], [5.7, 1.33, 16.37], [6.97, 3.22, 17.47], [6.96, 0.94, 18.53], [8.23, 2.84, 19.63], [5.7, 0.56, 20.68], [6.96, 2.47, 21.8], [8.22, 6.67, 2.2], [6.96, 4.77, 3.32], [9.49, 7.05, 4.38], [8.22, 5.15, 5.48], [8.23, 7.43, 6.53], [6.95, 5.53, 7.64], [9.49, 7.83, 8.68], [8.22, 5.9, 9.8], [8.24, 8.16, 10.81], [6.96, 6.23, 12.01], [8.25, 8.14, 13.22], [8.23, 5.87, 14.2], [9.5, 7.8, 15.33], [6.96, 5.51, 16.36], [8.23, 7.41, 17.48], [8.23, 5.13, 18.53], [9.49, 7.04, 19.63], [6.96, 4.76, 20.68], [8.22, 6.66, 21.8], [8.22, -1.72, 2.2], [6.96, -3.62, 3.33], [9.48, -1.34, 4.37], [8.23, -3.23, 5.47], [8.23, -0.95, 6.53], [6.97, -2.85, 7.64], [9.51, -0.56, 8.68], [8.28, -2.41, 9.79], [8.22, -0.14, 10.8], [6.98, -2.05, 12.03], [8.23, -0.16, 13.22], [8.27, -2.5, 14.18], [9.51, -0.6, 15.32], [6.98, -2.87, 16.36], [8.24, -0.97, 17.48], [8.23, -3.25, 18.53], [9.49, -1.35, 19.64], [6.96, -3.63, 20.68], [8.22, -1.72, 21.8], [9.48, 2.47, 2.2], [8.22, 0.57, 3.33], [10.75, 2.86, 4.37], [9.49, 0.96, 5.47], [9.49, 3.24, 6.53], [8.24, 1.34, 7.63], [10.76, 3.62, 8.65], [9.52, 1.73, 9.8], [9.47, 3.99, 10.8], [8.27, 2.09, 12.01], [9.53, 3.98, 13.2], [9.52, 1.71, 14.22], [10.77, 3.6, 15.35], [8.24, 1.32, 16.38], [9.49, 3.22, 17.47], [9.49, 0.94, 18.54], [10.75, 2.84, 19.63], [8.22, 0.56, 20.68], [9.48, 2.47, 21.8], [2.06, 4.0, 10.85]]}, "run_times": ["search for forms and paths on the learned potential PET-MAD, 13 runs (107 to 176 atoms): 3 to 5,897 s each on 8 vCPUs (AMD EPYC, Intel Xeon).", "search for forms and paths on the learned potential PET-MAD, 2 runs (175 to 177 atoms): 1,124 to 4,140 s each on 16 vCPUs (AMD EPYC, Intel Xeon).", "r²SCAN relaxations of forms, paths and saddles in the DFT code, 29 runs (175 to 176 atoms): 102 to 746 s each on 16 vCPUs (AMD EPYC, AMD EPYC 9755, Intel Xeon, Intel Xeon 6975P-C, Intel Xeon Platinum 8375C).", "r²SCAN single point, with a search for lower electronic states, in the DFT code, 16 runs (175 to 176 atoms): 56 to 71 s each on one H100.", "PBEsol stresses of the perfect crystal, for its lattice, in the DFT code (1 atoms): 4 s on 16 vCPUs (AMD EPYC).", "PBEsol single point, with a search for lower electronic states, in the DFT code, 6 runs (175 to 176 atoms): 26 to 37 s each on one H100.", "RPBE stresses of the perfect crystal, for its lattice, in the DFT code (1 atoms): 5 s on 16 vCPUs (AMD EPYC).", "RPBE single point, with a search for lower electronic states, in the DFT code, 6 runs (175 to 176 atoms): 27 to 31 s each on one H100.", "r²SCAN single point, with a search for lower electronic states, in the DFT code, 2 runs (108 to 176 atoms): 371 to 789 s each on 16 vCPUs (AMD EPYC).", "PBEsol single point, with a search for lower electronic states, in the DFT code (176 atoms): 521 s on 16 vCPUs (AMD EPYC).", "RPBE single point, with a search for lower electronic states, in the DFT code (176 atoms): 469 s on 16 vCPUs (AMD EPYC).", "r²SCAN relaxations of forms, paths and saddles in the DFT code, 5 runs (107 to 108 atoms): 112 to 217 s each on 8 vCPUs (AMD EPYC).", "r²SCAN single point, with a search for lower electronic states, in the DFT code, 5 runs (107 to 108 atoms): 30 to 40 s each on one H200.", "PBEsol single point, with a search for lower electronic states, in the DFT code, 4 runs (107 to 108 atoms): 311 to 349 s each on 8 vCPUs (AMD EPYC).", "RPBE single point, with a search for lower electronic states, in the DFT code, 4 runs (107 to 108 atoms): 305 to 349 s each on 8 vCPUs (AMD EPYC)."]}